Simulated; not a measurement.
{"formula": "SrAcAl3O7", "space_group": "Cmm2", "property": "effective masses", "method": {"name": "r²SCAN without spin–orbit coupling or phonons, as the bare bands' conductivity masses, averaged over each edge's carriers at 300 K", "program": "The DFT code and BoltzTraP2 26.3.1"}, "notes": ["A carrier's mass is the harmonic mean over directions.", "The distance to the next band is the least at one k-point, among the states within 0.1 eV of the edge.", "Spin–orbit coupling on its heavy atoms can change the masses markedly.", "Coordinates of k are in the reciprocal axes of the conventional cell.", "The remaining notes are on the crystal's structure and ground state.", "The gap in r²SCAN is typically 20 to 30% too narrow, by our tests."], "caution": "Some of these results are doubtful; see the notes after them.", "structure": {"cell": {"a": 11.136, "b": 11.365, "c": 5.302}, "sites": [["Sr", "4d", 0.16, 0, 0], ["Al", "4c", 0.25, 0.25, 0.4847], ["Al", "4d", 0.355, 0, 0.4529], ["Al", "4e", 0, 0.1395, 0.525], ["Ac", "4e", 0, 0.3347, 0.9828], ["O", "2a", 0, 0, 0.6581], ["O", "2b", 0, 0.5, 0.3207], ["O", "4d", 0.3615, 0, 0.7803], ["O", "4e", 0, 0.1424, 0.1988], ["O", "8f", 0.1243, 0.2109, 0.6704], ["O", "8f", 0.2077, 0.3743, 0.3038]], "relaxed_in": "r²SCAN", "starting_structure": "a guess, made by putting other elements into another crystal's structure, and relaxing or resizing it with learned potentials"}, "values": {"electron_mass_mₑ": 0.42, "electron_masses_by_direction_mₑ": {"along a": 0.41, "along b": 0.42, "along c": 0.43}, "electron_density_of_states_mass_mₑ": 0.42, "effective_density_of_conduction_states_at_300_K_per_cm3": 6.7e+18, "conduction_bottom_at": "Γ", "distance_to_the_next_conduction_band_eV": 1.38, "hole_mass_mₑ": 5.6, "hole_masses_by_direction_mₑ": {"along b": 3.3, "along c": 5.1, "along a": 25}, "hole_density_of_states_mass_mₑ": 6.4, "effective_density_of_valence_states_at_300_K_per_cm3": 4.1e+20, "valence_top_at": "zone-boundary point k = (0, 1, 0.5)", "distance_to_the_next_valence_band_eV": 0.02}, "ground_state": {"method": "r²SCAN", "program": "dft", "energy_above_hull_meV_per_atom": 0, "magnetic_order": "none"}, "notes_on_the_results": {"on_the_method": {"known_error": "We have no test on bands as narrow as its holes', whose masses depend strongly on the functional, and whose real carriers often hop as small polarons, while in our tests the electrons' masses of 12 semiconductors were 8% off HSE06's."}}, "run_times": {"this_property": ["r²SCAN single point with band energies, 5 runs (24 atoms, 24 k-points): from 13 s (bands at 36 k-points) to 83 s (bands at 320 k-points) on 16 vCPUs, summing to 4.5 min.", "r²SCAN single point with band energies (24 atoms, 24 k-points, bands at 4 k-points): 37 s on 4 vCPUs (Intel Xeon).", "BoltzTraP2, band interpolation and Boltzmann transport (24 atoms, 7 bands, 249 irreducible k-points): 23 s on 4 vCPUs (AMD EPYC).", "Together these used 76 vCPU-minutes."]}}